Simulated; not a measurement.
{"formula": "HfNi2Pt", "space_group": "Cmcm", "property": "orbital make-up of the electronic states", "method": {"name": "r²SCAN, with Löwdin's projections of the states", "program": "our DFT code", "known_error": "In our tests on 61 crystals, our DFT code and VASP agreed within 0.05 eV on a centre and 1 point on a share nine times in ten, but another choice of orbitals often changes a share by 10 to 60% of itself, and typically moves a centre by 0.1 eV, or by 0.3 for an early metal's d and 0.7 for a metal's p."}, "notes": ["Our DFT code projects the states on free atoms' orbitals, made orthogonal by Löwdin's method, and our own script averages over energy, so counts and shares are approximate.", "A shell's centre is the mean energy of the middle 80% of its filled states, over all its element's atoms, and its marks are the means around their 10% and 90% points. Its count includes its share of the bonds, so a formally empty shell has one too.", "Energies are from the Fermi level, and states are counted down to −12 eV, or −17 for Hf 5d. A shell may have gaps between its marks, so its centre is a mean and needn't be a level. Weight in a distant band can pull a mark far out, and the centre too.", "Densities of states are of both spins, and are converged to about 5%, except beside narrow peaks and in dips. Those at the Fermi level are averaged over about 0.1 eV, so beside a steep edge they take in its tail.", "The rest of the states lies in shells that aren't named, such as most elements' outer s, or in no orbital, as between the atoms. Most metals' empty p shells aren't projected on, so their neighbours' counts and shares take in part of that weight.", "These states are calculated without spin–orbit coupling, which would split Hf 5d and Pt 5d."], "structure": {"cell": {"a": 5.459, "b": 9.233, "c": 4.389}, "sites": [["Hf", "4c", 0, 0.1608, 0.25], ["Ni", "8g", 0.2406, 0.4208, 0.25], ["Pt", "4c", 0, 0.66, 0.25]], "relaxed_in": "r²SCAN", "starting_structure": "a guess, made by putting other elements into another crystal's structure, and relaxing or resizing it with learned potentials"}, "values": {"filled_shells": {"Hf 5d": {"electrons_per_atom": 3.1, "centre_eV": -3.35, "lower_mark_eV": -5.8, "upper_mark_eV": -1.0}, "Ni 3d": {"electrons_per_atom": 8.9, "centre_eV": -1.92, "lower_mark_eV": -3.8, "upper_mark_eV": -0.8}, "Pt 5d": {"electrons_per_atom": 8.9, "centre_eV": -4.2, "lower_mark_eV": -5.7, "upper_mark_eV": -1.6}}, "states_at_the_fermi_level_per_eV_per_atom": 0.23, "mean_states_per_eV_per_atom_in_ranges_from_the_fermi_level": {"−1.5 to 0 eV": 1.29, "−0.3 to 0 eV": 0.12, "0 to 0.3 eV": 0.32, "0 to 1.5 eV": 0.53}, "shares_at_the_fermi_level_percent": {"Ni 3d": 54, "Pt 5d": 11, "Hf 5d": 10, "the rest": 24}, "states_at_the_fermi_level_per_eV_per_atom_of_its_element": {"Hf 5d": 0.094, "Ni 3d": 0.25, "Pt 5d": 0.1}}, "ground_state": {"method": "r²SCAN", "program": "our DFT code", "energy_above_hull_meV_per_atom": 0, "magnetic_order": "none"}, "notes_on_the_results": {"notes": ["Within 1.5 eV of the Fermi level the density of states, per eV and atom and averaged over about 0.1 eV, is highest (2.88) at the lower end of that range. Within 1.5 eV of the Fermi level it is lowest (0.099) at −0.15 eV."]}, "run_times": {"this_property": ["Our DFT code, r²SCAN single point with density of states (8 atoms, 8×8×8 k-mesh, 2,940-point k-mesh for the density of states): 42 s on 16 vCPUs (Intel Xeon)."]}}